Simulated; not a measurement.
{"formula": "HgMnPoO6", "space_group": "P312", "property": "effective masses", "method": {"name": "r²SCAN without spin–orbit coupling or phonons, as the bare bands' conductivity masses, averaged over each edge's carriers at 300 K", "program": "The DFT code and BoltzTraP2 26.3.1", "known_error": "We have no test on magnets, whose masses depend strongly on the functional."}, "notes": ["A carrier's mass is the harmonic mean over directions.", "The distance to the next band is the least at one k-point, among the states within 0.1 eV of the edge.", "The masses are averaged over magnetic domains.", "Spin–orbit coupling on its heavy atoms can change the masses markedly.", "The moments are held in their order, which a real crystal may have lost at 300 K. Another order, even of nearly the same energy, can halve or double a heavy mass.", "The remaining notes are on the crystal's structure and ground state.", "Nearly all the compounds of Po from which the hull is built are copies of like elements' compounds, so a missing competing phase is likelier than usual.", "r²SCAN can choose the wrong magnetic order, or give one to a crystal that really has none."], "caution": "Some of these results are doubtful; see the notes after them.", "structure": {"cell": {"a": 5.222, "c": 4.921}, "sites": [["Hg", "1a", 0, 0, 0], ["Mn", "1d", "1/3", "2/3", 0.5], ["Po", "1f", "2/3", "1/3", 0.5], ["O", "6l", 0.0229, 0.3819, 0.7201]], "relaxed_in": "r²SCAN", "starting_structure": "a guess, made by putting other elements into another crystal's structure, with its cell estimated from like compounds, by learned potentials and a fit to DFT's volumes"}, "values": {"electron_mass_mₑ": 0.35, "electron_masses_by_direction_mₑ": {"in the ab plane": 0.33, "along c": 0.39}, "electron_density_of_states_mass_mₑ": 0.34, "effective_density_of_conduction_states_at_300_K_per_cm3": 4.9e+18, "distance_to_the_next_conduction_band_of_its_spin_eV": 1.17, "hole_mass_mₑ": 1.6, "hole_masses_by_direction_mₑ": {"in the ab plane": 2.2, "along c": 1.0}, "hole_density_of_states_mass_mₑ": 2.5, "effective_density_of_valence_states_at_300_K_per_cm3": 9.8e+19, "distance_to_the_next_valence_band_of_its_spin_eV": 0.11}, "ground_state": {"method": "r²SCAN", "program": "dft", "energy_above_hull_meV_per_atom": 126, "magnetic_order": "antiferromagnetic"}, "notes_on_the_results": {"notes": ["The gap of these bands, 0.63 eV, is well under HSE06's, 1.40, but HSE06 can overstate the gaps of such compounds, so either may be the nearer.", "The magnetic cell is twice as large as the crystal's primitive cell. That folds the bands, so the next band can be the same one, brought from another wavevector.", "The remaining notes are on the crystal's structure and ground state.", "A non-collinear magnetic order, of which none was calculated, is likely to be lower.", "Without a U, the gap in r²SCAN of a compound with moments on an open d shell can be several times too narrow."]}, "run_times": {"this_property": ["r²SCAN single point with band energies, 6 runs (18 atoms, 192 k-points, spin-polarised): from 62 s (bands at 1 k-point) to 3.2 min (bands at 320 k-points) on 16 vCPUs (Intel Xeon), summing to 13 min.", "BoltzTraP2, band interpolation and Boltzmann transport (18 atoms, 10 bands, 568 irreducible k-points): 11 s on 4 vCPUs (AMD EPYC).", "Together these used 3.4 vCPU-hours."]}}